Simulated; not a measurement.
{"series": "The wires of CuAl2 (θ phase) along [110]", "what_changes": "the diameter, and with it the cross-section's shape and any surplus element", "about": "These values are gathered from the members' own records, and the series may have further members that aren't given here. A pair of members is compared in the methods that have both. The methods disagree on it if two put it in opposite orders, each by more than any stated margin, and it's otherwise too close to tell if one is within that margin. Signs are counted likewise. A percentage is null where the mean size is within the margin. Agreement between methods doesn't show that they're right.", "quantities": [{"quantity": "the ballistic conductance per area along [110], in 1/(fΩ m²)", "methods_and_checks": ["Plane-wave DFT in VASP, for perfect, free-standing cuts through the crystal, relaxed in r²SCAN in their shortest repeat, and scaled to each other method's lattice. Sizes are nominal. The ballistic conductance counts the open channels at 300 K, and isn't a resistivity. It hasn't been checked against measurements."], "members": [{"member": "0.49 nm, of Al7Cu4", "note": "An atom moved by 0.9 Å from the ideal cut, so this has partly rebuilt itself, and may no longer have the named faces or the crystal's packing. In r²SCAN the conductance changes by over half within 0.1 eV of the chemical potential, so a small error in the levels would move it much.", "r²SCAN": 0.536, "PBEsol": 0.941, "RPBE": 1.09}, {"member": "0.62 nm, of Al12Cu6", "note": "It has moments in r²SCAN, unlike the bulk in these runs. r²SCAN tends to overestimate a metal's moments, so they may be too large or spurious. Only r²SCAN's values are of a state with spin, as the other methods' final runs have none, which is part of their spread. In r²SCAN two starts ended in different states of the spins, and this is the lowest that we found.", "r²SCAN": 1.24, "PBEsol": 1.37, "RPBE": 1.25}, {"member": "0.80 nm, of Al20Cu10", "r²SCAN": 0.598, "PBEsol": 0.674, "RPBE": 0.666}, {"member": "0.95 nm, of Al28Cu14", "r²SCAN": 0.429, "PBEsol": 0.44, "RPBE": 0.362}, {"member": "1.35 nm, of Al56Cu28", "r²SCAN": 0.444, "PBEsol": 0.44, "RPBE": 0.455}, {"member": "1.48 nm, of Al68Cu34", "r²SCAN": 0.526, "PBEsol": 0.516, "RPBE": 0.491}], "agreement": {"margin": 0.03, "all methods": {"on_each_member's_sign": {"agree": 6, "disagree": 0}, "on_each_pair's_order": {"agree": 12, "disagree": 1, "too_close_to_tell": 2}}, "PBEsol against r²SCAN": {"on_each_member's_sign": {"agree": 6, "disagree": 0}, "on_each_pair's_order": {"agree": 12, "disagree": 1, "too_close_to_tell": 2}, "mean_difference": 0.101, "mean_absolute_difference_as_percent_of_the_mean_size": 16.9, "mean_absolute_difference_in_changes_between_members_as_percent_of_their_mean_size": 56.2}, "RPBE against r²SCAN": {"on_each_member's_sign": {"agree": 6, "disagree": 0}, "on_each_pair's_order": {"agree": 12, "disagree": 1, "too_close_to_tell": 2}, "mean_difference": 0.0902, "mean_absolute_difference_as_percent_of_the_mean_size": 19.7, "mean_absolute_difference_in_changes_between_members_as_percent_of_their_mean_size": 75.4}}}, {"quantity": "the excess energy over the bulk and any surplus element, for the nominal surface, in J/m²", "methods_and_checks": ["Plane-wave DFT in VASP, for perfect, free-standing cuts through the crystal, relaxed in r²SCAN in their shortest repeat, and scaled to each other method's lattice. Sizes are nominal. The ballistic conductance counts the open channels at 300 K, and isn't a resistivity. It hasn't been checked against measurements."], "members": [{"member": "0.49 nm, of Al7Cu4", "note": "An atom moved by 0.9 Å from the ideal cut, so this has partly rebuilt itself, and may no longer have the named faces or the crystal's packing. In r²SCAN the conductance changes by over half within 0.1 eV of the chemical potential, so a small error in the levels would move it much.", "r²SCAN": 1.6, "PBEsol": 1.67, "RPBE": 1.26}, {"member": "0.62 nm, of Al12Cu6", "note": "It has moments in r²SCAN, unlike the bulk in these runs. r²SCAN tends to overestimate a metal's moments, so they may be too large or spurious. Only r²SCAN's values are of a state with spin, as the other methods' final runs have none, which is part of their spread. In r²SCAN two starts ended in different states of the spins, and this is the lowest that we found.", "r²SCAN": 1.61, "PBEsol": 1.67, "RPBE": 1.28}, {"member": "0.80 nm, of Al20Cu10", "r²SCAN": 1.43, "PBEsol": 1.51, "RPBE": 1.13}, {"member": "0.95 nm, of Al28Cu14", "r²SCAN": 1.39, "PBEsol": 1.47, "RPBE": 1.1}, {"member": "1.35 nm, of Al56Cu28", "r²SCAN": 1.42, "PBEsol": 1.5, "RPBE": 1.14}, {"member": "1.48 nm, of Al68Cu34", "r²SCAN": 1.42, "PBEsol": 1.49, "RPBE": 1.13}], "agreement": {"margin": 0.03, "all methods": {"on_each_member's_sign": {"agree": 6, "disagree": 0}, "on_each_pair's_order": {"agree": 8, "disagree": 0, "too_close_to_tell": 7}}, "PBEsol against r²SCAN": {"on_each_member's_sign": {"agree": 6, "disagree": 0}, "on_each_pair's_order": {"agree": 9, "disagree": 0, "too_close_to_tell": 6}, "mean_difference": 0.0733, "mean_absolute_difference_as_percent_of_the_mean_size": 5.0, "mean_absolute_difference_in_changes_between_members_as_percent_of_their_mean_size": 8.5}, "RPBE against r²SCAN": {"on_each_member's_sign": {"agree": 6, "disagree": 0}, "on_each_pair's_order": {"agree": 8, "disagree": 0, "too_close_to_tell": 7}, "mean_difference": -0.305, "mean_absolute_difference_as_percent_of_the_mean_size": 20.6, "mean_absolute_difference_in_changes_between_members_as_percent_of_their_mean_size": 26.1}}}]}